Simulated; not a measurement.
{"series": "Adsorption of GeH4 on fluorinated crystalline oxides", "what_changes": "the oxide", "about": "These values are gathered from the members' own records, and the series may have further members that aren't given here. A pair of members is compared in the methods that have both. The methods disagree on it if two put it in opposite orders, each by more than any stated margin, and it's otherwise too close to tell if one is within that margin. Signs are counted likewise. A percentage is null where the mean size is within the margin. Agreement between methods doesn't show that they're right.", "quantities": [{"quantity": "adsorption energy, in eV", "methods_and_checks": ["Plane-wave PAW DFT, with one adsorbate in a periodic slab's cell. A learned potential proposed the poses, r²SCAN+rVV10 relaxed the best, and the other functionals took its lowest structure, which they relaxed again on metals and left as it was elsewhere, so another form may be lower in them. Each value is for the lowest structure found in which the adsorbate stays whole, counted from the clean slab and the free adsorbate, and is negative for binding. A member that reacted in every start, or in effect in its lowest structure, is missing. Reactions weren't searched for and no barrier was calculated, so a member with no remark on a lower product may be only metastable too. Members can also differ in their cell, as each one's coverage shows, and unlike surfaces in their slab's thickness and in how fully they're ended."], "members": [{"member": "fluorinated α-Al₂O₃(0001), with 15.3 bridging F per nm²", "note": "0.7 per nm²; no bond to the surface; its class is unchecked against measurements", "r²SCAN+rVV10": -0.16, "rev-vdW-DF2": -0.15, "RPBE-D3": -0.19, "HSE06-D3": -0.24, "ωB97M-V": -0.18}, {"member": "α-cristobalite SiO₂(101) with 4.9 F per nm²", "note": "0.6 per nm²; no bond to the surface; its class is unchecked against measurements", "r²SCAN+rVV10": -0.21, "rev-vdW-DF2": -0.17, "RPBE-D3": -0.2, "HSE06-D3": -0.25, "ωB97M-V": -0.22}, {"member": "fluorinated anatase TiO₂(101), with 5.2 terminal F and 5.2 bridging F per nm²", "note": "0.9 per nm²; no bond to the surface; its class is unchecked against measurements", "r²SCAN+rVV10": -0.19, "rev-vdW-DF2": -0.15, "RPBE-D3": -0.21, "HSE06-D3": -0.27, "ωB97M-V": -0.2}, {"member": "fluorinated wurtzite ZnO(10-10), with 11.9 F per nm²", "note": "0.7 per nm²; H partly bonded to the surface's Zn at 2.04 Å; counted from a metastable form of the clean slab; its class is unchecked against measurements", "r²SCAN+rVV10": -0.38, "rev-vdW-DF2": -0.24, "RPBE-D3": -0.29, "HSE06-D3": -0.35, "ωB97M-V": -0.33}, {"member": "fluorinated β-Ga₂O₃(010), with 2.9 terminal F and 8.7 bridging F per nm²", "note": "0.7 per nm²; H bonded to the surface's Ga at 1.80 Å; counted from a metastable form of the clean slab; its class is unchecked against measurements", "r²SCAN+rVV10": -0.66, "rev-vdW-DF2": -0.56, "RPBE-D3": -0.48, "HSE06-D3": -0.65, "ωB97M-V": -0.6}, {"member": "fluorinated bixbyite Y₂O₃(111), with 3.1 bridging F per nm²", "note": "0.5 per nm²; H partly bonded to the surface's Y at 2.69 Å; its class is unchecked against measurements", "r²SCAN+rVV10": -0.46, "rev-vdW-DF2": -0.4, "RPBE-D3": -0.45, "HSE06-D3": -0.57, "ωB97M-V": -0.48}, {"member": "fluorinated monoclinic ZrO₂(-111), with 18.0 F per nm²", "note": "0.8 per nm²; H partly bonded to the surface's Zr at 2.44 Å; counted from a metastable form of the clean slab; its class is unchecked against measurements", "r²SCAN+rVV10": -0.31, "rev-vdW-DF2": -0.23, "RPBE-D3": -0.2, "HSE06-D3": -0.39, "ωB97M-V": -0.34}, {"member": "fluorinated bixbyite In₂O₃(111), with 3.4 bridging F per nm²", "note": "0.6 per nm²; no bond to the surface; the search also met a lower product of a reaction, at -0.58 eV in r²SCAN+rVV10; that product may have a partly filled band, so its energy may depend more than usual on the coverage; its class is unchecked against measurements; its own record has a doubt", "r²SCAN+rVV10": -0.51, "rev-vdW-DF2": -0.39, "RPBE-D3": -0.32, "HSE06-D3": -0.55, "ωB97M-V": -0.5}, {"member": "fluorinated rutile SnO₂(110), with 4.7 terminal F and 4.7 bridging F per nm²", "note": "0.8 per nm²; no bond to the surface; the search also met a lower product of a reaction, at -0.41 eV in r²SCAN+rVV10; that product may have a partly filled band, so its energy may depend more than usual on the coverage; its class is unchecked against measurements; its own record has a doubt", "r²SCAN+rVV10": -0.22, "rev-vdW-DF2": -0.19, "RPBE-D3": -0.19, "HSE06-D3": -0.27, "ωB97M-V": -0.23}, {"member": "fluorinated monoclinic HfO₂(-111), with 18.3 F per nm²", "note": "0.8 per nm²; H partly bonded to the surface's Hf at 2.38 Å; counted from a metastable form of the clean slab; its class is unchecked against measurements", "r²SCAN+rVV10": -0.32, "rev-vdW-DF2": -0.22, "RPBE-D3": -0.17, "HSE06-D3": -0.38, "ωB97M-V": -0.34}], "agreement": {"margin": 0.05, "all methods": {"on_each_member's_sign": {"agree": 10, "disagree": 0}, "on_each_pair's_order": {"agree": 24, "disagree": 0, "too_close_to_tell": 21}}, "rev-vdW-DF2 against r²SCAN+rVV10": {"on_each_member's_sign": {"agree": 10, "disagree": 0}, "on_each_pair's_order": {"agree": 31, "disagree": 0, "too_close_to_tell": 14}, "mean_difference": 0.072, "mean_absolute_difference_as_percent_of_the_mean_size": 21.1, "mean_absolute_difference_in_changes_between_members_as_percent_of_their_mean_size": 27.1}, "RPBE-D3 against r²SCAN+rVV10": {"on_each_member's_sign": {"agree": 10, "disagree": 0}, "on_each_pair's_order": {"agree": 27, "disagree": 0, "too_close_to_tell": 18}, "mean_difference": 0.072, "mean_absolute_difference_as_percent_of_the_mean_size": 24.0, "mean_absolute_difference_in_changes_between_members_as_percent_of_their_mean_size": 52.4}, "HSE06-D3 against r²SCAN+rVV10": {"on_each_member's_sign": {"agree": 10, "disagree": 0}, "on_each_pair's_order": {"agree": 35, "disagree": 0, "too_close_to_tell": 10}, "mean_difference": -0.05, "mean_absolute_difference_as_percent_of_the_mean_size": 17.0, "mean_absolute_difference_in_changes_between_members_as_percent_of_their_mean_size": 26.2}, "ωB97M-V against r²SCAN+rVV10": {"on_each_member's_sign": {"agree": 10, "disagree": 0}, "on_each_pair's_order": {"agree": 35, "disagree": 0, "too_close_to_tell": 10}, "mean_difference": 0.0, "mean_absolute_difference_as_percent_of_the_mean_size": 7.0, "mean_absolute_difference_in_changes_between_members_as_percent_of_their_mean_size": 17.5}}}]}